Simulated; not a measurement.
{"material": "Cc Cu₂GeSe₃(010) on Fm-3m Na₂Se(110)", "family": "junctions of semiconductors and insulators", "design": {"substrate": "Na2Se", "film": "Cu2GeSe3", "fit": 1}, "method": "One abrupt interface between two stoichiometric slabs in vacuum, at 0 K, with the film strained to the substrate. Indices are on the axes of each space group's standard setting. Each crystal was relaxed beforehand in r²SCAN+rVV10 in VASP. The learned potential PET-MAD ranked its faces and endings, and with D3 chose the arrangement, and but for magnetic metals and some other magnets set the film's thinning and inner displacements and each slab's far face, which DFT holds as they are. r²SCAN+rVV10 in our DFT code (PAW, 480 eV, dipole correction) relaxed up to 6 Å on each side of the interface, and the same atoms of each slab alone, for up to three pairs of endings. The values are those of the pair with the highest work of separation less the cost of its two cuts, which is the potential's less what the bare slabs gain in DFT. Band edges are those of the unstrained bulk crystals in HSE06, plus any spin–orbit shift from r²SCAN in VASP, lined up by the atoms' potentials in each slab's middle, and followed to the interface along any field there.", "check_against_measurements": {"summary": "The valence offsets were compared with published measurements on 103 pairs, whatever face was measured, and the conduction offsets on 40, many of them derived from measured gaps. They were 0.91 and 0.93 eV off (root mean square). Half of the valence offsets were within 0.38 eV, but 19 missed by over 1 eV, and the worst by 3.9 eV. Sorted afterwards, those with a face that is said to be made neutral by a partly filled plane, or with a warning of a field, did no better than predicting no change, and those with a gap of over 6 eV were about 1.2 eV off. The work and the dipole are unchecked. About a fifth of the library was added after this comparison: most of its magnets, ordered alloys and semimetals, every crystal of over 24 atoms, and those with Pr, Nd or a noble gas.", "properties": {"valence offset": {"bar": "missed, with a mean error in a change of 0.92 eV, against a bar of 0.35 and 1.76 for predicting no change", "least_change_taken_as_resolved": "0.95 eV"}, "conduction offset": {"bar": "missed, with a mean error in a change of 0.70 eV, against a bar of 0.35 and 1.42 for predicting no change", "least_change_taken_as_resolved": "0.95 eV"}}}, "known_limit": "Our DFT code often warns that a k-mesh, which is shifted off Γ, lacks the crystal's symmetry. For 107 bulk crystals with that warning, the HSE06 gaps were within 0.1 eV of VASP's. Its effect on the slabs is untested.", "warnings": ["Nothing tests how far the two crystals would react in time, or whether this interface could be grown. Other faces, endings or oxygen contents can give very different values."], "caution": "Some of these results are doubtful; see the notes after them.", "substrate": {"formula": "Na2Se", "space_group": "Fm-3m", "lattice_lengths_A": [6.736, 6.736, 6.736], "face": "(110)", "cells_in_the_ending": 1, "outer_planes_before_relaxing": "Na₂Se, Na₂Se at 2.4 Å", "on_the_relaxed_bare_face": "each element's outermost atom lies at a depth of 0.0 Å for Se and 0.0 Å for Na", "hse06_gap_eV": 2.95, "r2scan_rvv10_gap_without_spin_orbit_coupling_eV": 2.66, "spin_orbit_coupling_included": true, "bare_ionisation_energy_eV": 5.27, "bare_electron_affinity_eV": 2.33}, "film": {"formula": "Cu2GeSe3", "space_group": "Cc", "lattice_lengths_A": [6.754, 11.783, 6.797], "face": "(010)", "cells_in_the_ending": 1, "outer_planes_before_relaxing": "CuGeSe₂, Cu₂Se₂ at 1.9 Å", "on_the_relaxed_bare_face": "each element's outermost atom lies at a depth of 0.0 Å for Se, 0.8 Å for Ge and 0.9 Å for Cu", "note": "The lattice lengths are the unstrained crystal's, and the bare levels the strained film's.", "hse06_gap_eV": 0.48, "r2scan_rvv10_gap_without_spin_orbit_coupling_eV": 0.08, "spin_orbit_coupling_included": true, "bare_ionisation_energy_eV": 5.31, "bare_electron_affinity_eV": 4.83}, "fit": "3 cells of Cu₂GeSe₃(010) on 4 of Na₂Se(110), with [100] along [001], in 128.3 Å² and 240 atoms; the film is strained by −0.2% and −1.1% in the plane and +0.6% along its normal", "values": {"valence_offset_eV": 1.43, "conduction_offset_eV": -1.04, "work_of_separation_J_per_m2": 0.54, "shortest_distance_across_A": 2.41, "interface_dipole_eV": 1.47, "alignment": "straddling (type I), with the lower conduction edge in Cu₂GeSe₃ and the higher valence edge in Cu₂GeSe₃"}, "standard_errors": {}, "definitions": {"valence_offset_eV": "The film's valence edge less the substrate's.", "conduction_offset_eV": "The film's conduction edge less the substrate's.", "work_of_separation_J_per_m2": "The energy to part the interface into two relaxed slabs, with the film still strained.", "shortest_distance_across_A": "The shortest distance between an atom of the substrate and one of the film.", "interface_dipole_eV": "How far joining raises the film's levels against the substrate's, from where a common vacuum level puts them."}, "search": ["the learned potential PET-MAD, with D3's dispersion, relaxed 32 placings, and has a work of separation of 0.63 J/m² for this one", "Na₂Se ends, before relaxing and in one cell of its face, in Na₂Se, Na₂Se at 2.4 Å", "Cu₂GeSe₃ ends, before relaxing and in one cell of its face, in CuGeSe₂, Cu₂Se₂ at 1.9 Å"], "other_endings": [], "bonding": "shortest distance across 2.41 Å (Ge–Se, the film's atom first); contacts within 1.17 times their covalent radii and 0.7 Å of both atoms' shortest: Ge–Se 1.6 per nm² at 2.41–2.48 Å, Cu–Se 1.6 per nm² at 2.46 Å, Se–Na 7.8 per nm² at 2.80–3.13 Å, Ge–Na 1.6 per nm² at 2.86–3.00 Å, Cu–Na 3.1 per nm² at 2.98–3.31 Å", "structure": {"cell_A": [[0.0, 6.736, 0.0], [-19.051, 0.0, 0.0], [0.0, 0.0, 56.0]], "symbols": "Na Na Se Na Na Se Na Na Se Na Na Se Na Na Se Na Na Se Na Na Se Na Na Se Na Na Se Na Na Se Na Na Se Na Na Se Na Na Se Na Na Se Na Na Se Na Na Se Na Na Se Na Na Se Na Na Se Na Na Se Na Na Se Na Na Se Na Na Se Na Na Se Na Na Se Na Na Se Na Na Se Na Na Se Na Na Se Na Na Se Na Na Se Na Na Se Se Se Cu Ge Cu Se Se Cu Ge Cu Se Se Se Se Cu Ge Cu Se Se Cu Ge Cu Se Se Se Se Cu Ge Cu Se Se Cu Ge Cu Se Se Se Se Cu Ge Cu Se Se Cu Ge Cu Se Se Se Se Cu Ge Cu Se Se Cu Ge Cu Se Se Se Se Cu Ge Cu Se Se Cu Ge Cu Se Se Se Se Cu Ge Cu Se Se Cu Ge Cu Se Se Se Se Cu Ge Cu Se Se Cu Ge Cu Se Se Se Se Cu Ge Cu Se Se Cu Ge Cu Se Se Se Se Cu Ge Cu Se Se Cu Ge Cu Se Se Se Se Cu Ge Cu Se Se Cu Ge Cu Se Se Se Se Cu Ge Cu Se Se Cu Ge Cu Se Se", "substrate_atoms": 96, "positions_from_the_learned_potential_A": [[-14.28, 4.9, 7.63], [-14.28, 1.82, 7.62], [-11.9, 3.36, 7.63], [-11.91, 1.7, 9.95], [-11.91, 5.04, 9.95], [-14.29, 0.0, 9.87], [-14.29, 5.05, 12.32], [-14.29, 1.68, 12.32], [-11.91, 3.37, 12.32], [-11.91, 1.68, 14.7], [-11.91, 5.05, 14.7], [-14.29, 0.0, 14.7], [-14.29, 5.05, 17.08], [-14.29, 1.68, 17.08], [-11.91, 3.37, 17.08], [-11.91, 1.68, 19.46], [-11.91, 5.05, 19.46], [-14.29, 0.0, 19.46], [-14.33, 5.15, 21.9], [-14.21, 1.93, 21.63], [-11.87, 3.43, 21.76], [-11.29, 2.04, 24.62], [-11.89, 5.3, 23.79], [-13.71, 0.67, 24.03], [-9.52, 4.9, 7.63], [-9.52, 1.82, 7.62], [-7.14, 3.36, 7.63], [-7.14, 1.7, 9.95], [-7.15, 5.04, 9.95], [-9.53, 0.0, 9.87], [-9.53, 5.05, 12.32], [-9.53, 1.68, 12.32], [-7.14, 3.37, 12.32], [-7.14, 1.68, 14.7], [-7.14, 5.05, 14.7], [-9.53, 0.0, 14.7], [-9.53, 5.05, 17.08], [-9.53, 1.68, 17.08], [-7.14, 3.37, 17.08], [-7.14, 1.68, 19.46], [-7.14, 5.05, 19.46], [-9.53, 0.0, 19.46], [-9.44, 4.99, 21.8], [-9.6, 1.62, 21.84], [-7.16, 3.35, 21.83], [-7.24, 1.51, 24.02], [-7.0, 5.13, 24.48], [-9.5, 6.51, 24.18], [-4.76, 4.9, 7.63], [-4.76, 1.82, 7.62], [-2.38, 3.36, 7.63], [-2.38, 1.7, 9.95], [-2.38, 5.04, 9.95], [-4.76, 0.0, 9.87], [-4.76, 5.05, 12.32], [-4.76, 1.68, 12.32], [-2.38, 3.37, 12.32], [-2.38, 1.68, 14.7], [-2.38, 5.05, 14.7], [-4.76, 0.0, 14.7], [-4.76, 5.05, 17.08], [-4.76, 1.68, 17.08], [-2.38, 3.37, 17.08], [-2.38, 1.68, 19.46], [-2.38, 5.05, 19.46], [-4.76, 0.0, 19.46], [-4.88, 5.08, 21.78], [-4.74, 1.84, 21.68], [-2.35, 3.36, 21.8], [-2.59, 2.13, 24.63], [-2.55, 5.36, 23.7], [-4.65, 0.28, 23.9], [-19.05, 4.9, 7.63], [-19.05, 1.82, 7.62], [-16.66, 3.36, 7.63], [-16.67, 1.7, 9.95], [-16.67, 5.04, 9.95], [-0.0, 0.0, 9.87], [0.0, 5.05, 12.32], [0.0, 1.68, 12.32], [-16.67, 3.37, 12.32], [-16.67, 1.68, 14.7], [-16.67, 5.05, 14.7], [0.0, 0.0, 14.7], [0.0, 5.05, 17.08], [0.0, 1.68, 17.08], [-16.67, 3.37, 17.08], [-16.67, 1.68, 19.46], [-16.67, 5.05, 19.46], [0.0, 0.0, 19.46], [-18.99, 4.91, 21.82], [-0.11, 1.63, 21.94], [-16.66, 3.32, 21.99], [-16.6, 1.28, 24.12], [-16.8, 4.52, 24.82], [-0.05, 6.31, 24.41], [-15.93, 3.65, 48.28], [-19.05, 5.91, 48.38], [-1.03, 1.06, 47.46], [-16.9, 5.63, 47.59], [-0.69, 4.99, 46.27], [-15.81, 0.36, 46.15], [-19.01, 2.66, 46.11], [-16.59, 2.64, 46.18], [-0.65, 1.48, 44.2], [-16.69, 6.06, 44.18], [-15.84, 3.78, 44.18], [-0.02, 5.94, 44.17], [-15.88, 0.31, 42.17], [-19.02, 2.68, 42.17], [-0.81, 4.95, 42.15], [-16.54, 2.57, 42.13], [-0.75, 1.5, 40.24], [-15.83, 3.75, 40.21], [-19.0, 6.0, 40.2], [-16.63, 5.99, 40.16], [-0.66, 4.82, 38.27], [-16.69, 2.7, 38.26], [-15.84, 0.43, 38.24], [-0.01, 2.56, 38.24], [-15.88, 3.68, 36.24], [-19.02, 6.05, 36.24], [-0.81, 1.58, 36.23], [-16.54, 5.94, 36.21], [-0.75, 4.87, 34.32], [-15.83, 0.38, 34.28], [-19.0, 2.63, 34.27], [-16.63, 2.62, 34.24], [-0.66, 1.45, 32.34], [-16.69, 6.07, 32.33], [-15.84, 3.8, 32.31], [-0.01, 5.93, 32.32], [-15.77, 0.3, 30.42], [-19.03, 2.63, 30.27], [-0.78, 4.91, 30.31], [-16.55, 2.51, 30.35], [-0.72, 1.64, 28.11], [-15.86, 3.68, 28.44], [-0.05, 6.1, 28.4], [-16.79, 5.86, 28.65], [-0.75, 5.03, 26.41], [-17.0, 2.13, 27.09], [-16.06, 0.02, 26.58], [-19.03, 2.76, 26.07], [-9.58, 5.89, 48.28], [-12.7, 1.41, 48.38], [-13.74, 3.31, 47.46], [-10.55, 1.13, 47.59], [-13.39, 0.5, 46.27], [-9.46, 2.61, 46.15], [-12.66, 4.9, 46.11], [-10.24, 4.89, 46.18], [-13.35, 3.72, 44.2], [-10.34, 1.57, 44.18], [-9.49, 6.02, 44.18], [-12.72, 1.45, 44.17], [-9.53, 2.56, 42.17], [-12.66, 4.93, 42.17], [-13.51, 0.46, 42.15], [-10.19, 4.82, 42.13], [-13.45, 3.75, 40.24], [-9.48, 6.0, 40.21], [-12.65, 1.51, 40.2], [-10.28, 1.5, 40.16], [-13.36, 0.33, 38.27], [-10.34, 4.95, 38.26], [-9.49, 2.68, 38.24], [-12.71, 4.8, 38.24], [-9.53, 5.92, 36.24], [-12.66, 1.56, 36.24], [-13.51, 3.83, 36.23], [-10.19, 1.45, 36.21], [-13.45, 0.38, 34.32], [-9.48, 2.63, 34.28], [-12.65, 4.87, 34.27], [-10.28, 4.87, 34.24], [-13.36, 3.7, 32.34], [-10.34, 1.58, 32.33], [-9.49, 6.04, 32.31], [-12.71, 1.43, 32.32], [-9.61, 2.58, 30.28], [-12.7, 4.9, 30.29], [-13.39, 0.51, 30.19], [-10.21, 4.87, 30.22], [-13.46, 3.62, 28.39], [-9.49, 6.14, 28.34], [-12.65, 1.41, 28.1], [-10.26, 1.68, 28.14], [-13.7, 0.06, 26.36], [-10.14, 5.22, 26.18], [-9.3, 2.99, 26.4], [-12.63, 4.7, 26.42], [-3.22, 1.4, 48.28], [-6.35, 3.66, 48.38], [-7.39, 5.55, 47.46], [-4.2, 3.38, 47.59], [-7.04, 2.74, 46.27], [-3.11, 4.86, 46.15], [-6.31, 0.41, 46.11], [-3.89, 0.4, 46.18], [-7.0, 5.97, 44.2], [-3.99, 3.81, 44.18], [-3.14, 1.53, 44.18], [-6.37, 3.69, 44.17], [-3.18, 4.8, 42.17], [-6.31, 0.44, 42.17], [-7.16, 2.71, 42.15], [-3.84, 0.33, 42.13], [-7.1, 5.99, 40.24], [-3.13, 1.51, 40.21], [-6.3, 3.75, 40.2], [-3.93, 3.75, 40.16], [-7.01, 2.58, 38.27], [-3.99, 0.46, 38.26], [-3.14, 4.92, 38.24], [-6.36, 0.31, 38.24], [-3.18, 1.43, 36.24], [-6.31, 3.8, 36.24], [-7.16, 6.07, 36.23], [-3.84, 3.7, 36.21], [-7.1, 2.62, 34.32], [-3.13, 4.87, 34.28], [-6.3, 0.38, 34.27], [-3.93, 0.38, 34.24], [-7.01, 5.94, 32.34], [-3.99, 3.83, 32.33], [-3.14, 1.55, 32.31], [-6.36, 3.68, 32.32], [-3.14, 4.8, 30.36], [-6.28, 0.5, 30.41], [-7.27, 2.71, 30.37], [-3.79, 0.33, 30.22], [-7.16, 5.98, 28.61], [-3.16, 1.42, 28.18], [-6.25, 3.83, 28.58], [-3.89, 3.67, 28.4], [-6.82, 2.93, 26.44], [-4.28, 0.05, 26.32], [-3.1, 4.67, 26.35], [-6.56, 0.52, 26.74]], "relaxed_positions_A": [[-14.28, 4.9, 7.63], [-14.28, 1.82, 7.62], [-11.9, 3.36, 7.63], [-11.91, 1.7, 9.95], [-11.91, 5.04, 9.95], [-14.29, 0.0, 9.87], [-14.29, 5.05, 12.32], [-14.29, 1.68, 12.32], [-11.91, 3.37, 12.32], [-11.91, 1.68, 14.7], [-11.91, 5.05, 14.7], [-14.29, 0.0, 14.7], [-14.29, 5.05, 17.08], [-14.29, 1.68, 17.08], [-11.91, 3.37, 17.08], [-11.91, 1.68, 19.46], [-11.91, 5.05, 19.46], [-14.29, 0.0, 19.46], [-14.33, 5.15, 21.92], [-14.2, 1.93, 21.64], [-11.87, 3.42, 21.75], [-11.29, 2.03, 24.63], [-11.89, 5.28, 23.81], [-13.71, 0.66, 24.03], [-9.52, 4.9, 7.63], [-9.52, 1.82, 7.62], [-7.14, 3.36, 7.63], [-7.14, 1.7, 9.95], [-7.15, 5.04, 9.95], [-9.53, 0.0, 9.87], [-9.53, 5.05, 12.32], [-9.53, 1.68, 12.32], [-7.14, 3.37, 12.32], [-7.14, 1.68, 14.7], [-7.14, 5.05, 14.7], [-9.53, 0.0, 14.7], [-9.53, 5.05, 17.08], [-9.53, 1.68, 17.08], [-7.14, 3.37, 17.08], [-7.14, 1.68, 19.46], [-7.14, 5.05, 19.46], [-9.53, 0.0, 19.46], [-9.44, 4.98, 21.8], [-9.59, 1.61, 21.84], [-7.15, 3.35, 21.81], [-7.24, 1.52, 24.02], [-7.0, 5.13, 24.51], [-9.5, 6.5, 24.18], [-4.76, 4.9, 7.63], [-4.76, 1.82, 7.62], [-2.38, 3.36, 7.63], [-2.38, 1.7, 9.95], [-2.38, 5.04, 9.95], [-4.76, 0.0, 9.87], [-4.76, 5.05, 12.32], [-4.76, 1.68, 12.32], [-2.38, 3.37, 12.32], [-2.38, 1.68, 14.7], [-2.38, 5.05, 14.7], [-4.76, 0.0, 14.7], [-4.76, 5.05, 17.08], [-4.76, 1.68, 17.08], [-2.38, 3.37, 17.08], [-2.38, 1.68, 19.46], [-2.38, 5.05, 19.46], [-4.76, 0.0, 19.46], [-4.88, 5.09, 21.79], [-4.74, 1.84, 21.68], [-2.35, 3.37, 21.79], [-2.57, 2.12, 24.66], [-2.54, 5.35, 23.72], [-4.64, 0.28, 23.91], [-19.05, 4.9, 7.63], [-19.05, 1.82, 7.62], [-16.66, 3.36, 7.63], [-16.67, 1.7, 9.95], [-16.67, 5.04, 9.95], [-0.0, 0.0, 9.87], [0.0, 5.05, 12.32], [0.0, 1.68, 12.32], [-16.67, 3.37, 12.32], [-16.67, 1.68, 14.7], [-16.67, 5.05, 14.7], [0.0, 0.0, 14.7], [0.0, 5.05, 17.08], [0.0, 1.68, 17.08], [-16.67, 3.37, 17.08], [-16.67, 1.68, 19.46], [-16.67, 5.05, 19.46], [0.0, 0.0, 19.46], [-18.99, 4.92, 21.83], [-0.11, 1.63, 21.95], [-16.66, 3.32, 21.99], [-16.6, 1.3, 24.13], [-16.79, 4.53, 24.84], [-0.05, 6.3, 24.43], [-15.92, 3.64, 48.3], [-19.04, 5.9, 48.41], [-1.03, 1.06, 47.48], [-16.89, 5.62, 47.61], [-0.68, 4.99, 46.29], [-15.81, 0.36, 46.17], [-19.0, 2.66, 46.13], [-16.59, 2.64, 46.21], [-0.65, 1.48, 44.22], [-16.69, 6.05, 44.2], [-15.83, 3.78, 44.2], [-0.01, 5.94, 44.19], [-15.88, 0.31, 42.19], [-19.01, 2.68, 42.19], [-0.8, 4.95, 42.18], [-16.54, 2.57, 42.16], [-0.75, 1.5, 40.27], [-15.82, 3.75, 40.23], [-19.0, 6.0, 40.22], [-16.63, 5.99, 40.19], [-0.66, 4.82, 38.29], [-16.68, 2.7, 38.28], [-15.83, 0.43, 38.26], [-0.0, 2.56, 38.27], [-15.88, 3.68, 36.26], [-19.01, 6.05, 36.27], [-0.8, 1.58, 36.25], [-16.54, 5.94, 36.23], [-0.75, 4.87, 34.34], [-15.82, 0.38, 34.31], [-19.0, 2.63, 34.29], [-16.63, 2.62, 34.26], [-0.66, 1.45, 32.37], [-16.68, 6.07, 32.36], [-15.83, 3.8, 32.33], [-0.0, 5.92, 32.34], [-15.79, 0.29, 30.43], [-19.03, 2.64, 30.29], [-0.79, 4.89, 30.34], [-16.55, 2.52, 30.37], [-0.7, 1.63, 28.15], [-15.85, 3.7, 28.46], [-0.05, 6.07, 28.43], [-16.77, 5.89, 28.62], [-0.76, 5.02, 26.43], [-17.0, 2.15, 27.13], [-16.06, 0.05, 26.57], [-19.02, 2.75, 26.1], [-9.57, 5.89, 48.3], [-12.69, 1.41, 48.41], [-13.73, 3.3, 47.48], [-10.54, 1.13, 47.61], [-13.38, 0.5, 46.29], [-9.46, 2.61, 46.17], [-12.65, 4.9, 46.13], [-10.24, 4.89, 46.21], [-13.35, 3.72, 44.22], [-10.34, 1.56, 44.2], [-9.48, 6.02, 44.2], [-12.71, 1.45, 44.19], [-9.53, 2.55, 42.19], [-12.66, 4.92, 42.19], [-13.51, 0.46, 42.18], [-10.18, 4.82, 42.16], [-13.45, 3.74, 40.27], [-9.47, 6.0, 40.23], [-12.65, 1.5, 40.22], [-10.28, 1.5, 40.19], [-13.36, 0.33, 38.29], [-10.33, 4.95, 38.28], [-9.48, 2.67, 38.26], [-12.7, 4.8, 38.27], [-9.53, 5.92, 36.26], [-12.66, 1.56, 36.27], [-13.51, 3.83, 36.25], [-10.18, 1.45, 36.23], [-13.45, 0.38, 34.34], [-9.47, 2.63, 34.31], [-12.65, 4.87, 34.29], [-10.28, 4.87, 34.26], [-13.36, 3.7, 32.37], [-10.33, 1.58, 32.36], [-9.48, 6.04, 32.33], [-12.7, 1.43, 32.34], [-9.6, 2.57, 30.3], [-12.69, 4.89, 30.31], [-13.41, 0.48, 30.22], [-10.21, 4.87, 30.24], [-13.46, 3.62, 28.4], [-9.5, 6.17, 28.35], [-12.67, 1.4, 28.14], [-10.28, 1.69, 28.17], [-13.7, 0.07, 26.37], [-10.1, 5.24, 26.2], [-9.32, 2.97, 26.43], [-12.63, 4.71, 26.45], [-3.22, 1.4, 48.3], [-6.34, 3.66, 48.41], [-7.38, 5.55, 47.48], [-4.19, 3.38, 47.61], [-7.03, 2.74, 46.29], [-3.1, 4.85, 46.17], [-6.3, 0.41, 46.13], [-3.89, 0.4, 46.21], [-7.0, 5.97, 44.22], [-3.98, 3.81, 44.2], [-3.13, 1.53, 44.2], [-6.36, 3.69, 44.19], [-3.18, 4.8, 42.19], [-6.31, 0.43, 42.19], [-7.16, 2.7, 42.18], [-3.83, 0.33, 42.16], [-7.1, 5.99, 40.27], [-3.12, 1.5, 40.23], [-6.3, 3.75, 40.22], [-3.93, 3.75, 40.19], [-7.01, 2.58, 38.29], [-3.98, 0.46, 38.28], [-3.13, 4.92, 38.26], [-6.35, 0.31, 38.27], [-3.18, 1.43, 36.26], [-6.31, 3.8, 36.27], [-7.16, 6.07, 36.25], [-3.83, 3.7, 36.23], [-7.1, 2.62, 34.34], [-3.12, 4.87, 34.31], [-6.3, 0.38, 34.29], [-3.93, 0.38, 34.26], [-7.01, 5.94, 32.37], [-3.98, 3.82, 32.36], [-3.13, 1.55, 32.33], [-6.35, 3.68, 32.34], [-3.14, 4.79, 30.38], [-6.28, 0.5, 30.42], [-7.26, 2.7, 30.39], [-3.79, 0.32, 30.24], [-7.18, 5.98, 28.63], [-3.15, 1.43, 28.2], [-6.25, 3.84, 28.6], [-3.89, 3.67, 28.42], [-6.86, 2.89, 26.5], [-4.27, 0.08, 26.33], [-3.12, 4.67, 26.39], [-6.56, 0.49, 26.73]], "largest_force_eV_per_A": 0.036}, "notes_on_the_results": {"warnings": ["The joined cell has next to no gap in r²SCAN, so the offsets depend on how the states there are filled."]}, "run_times": ["structure search with the learned potential PET-MAD and D3 (240 atoms): 482 s on 16 vCPUs (AMD EPYC).", "r²SCAN+rVV10 potentials and edges of a bulk crystal in our DFT code, 2 runs (3 to 12 atoms): 4 to 21 s each on 16 vCPUs (AMD EPYC).", "HSE06 band edges of a bulk crystal in our DFT code, 2 runs (3 to 12 atoms): 5 to 28 s each on 16 vCPUs (AMD EPYC).", "r²SCAN+rVV10 relaxation of a slab in our DFT code (240 atoms): 712 s on 60 vCPUs (Intel Xeon).", "r²SCAN+rVV10 single point of a slab in our DFT code (240 atoms): 305 s on 60 vCPUs (Intel Xeon).", "r²SCAN+rVV10 relaxation of a slab in our DFT code, 2 runs (96 to 144 atoms): 216 to 845 s each on 16 vCPUs (Intel Xeon).", "r²SCAN+rVV10 single point of a slab in our DFT code, 2 runs (96 to 144 atoms): 228 to 337 s each on 16 vCPUs (Intel Xeon)."]}